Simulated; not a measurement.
{"title": "S dissolved in Ni, between its sites and at its vacancies", "series": ["Light impurities in Ni, at vacancies", "Light impurities in Ni, between the sites", "S in elemental metals, at vacancies", "S in elemental metals, between the sites"], "method": "Plane-wave PAW DFT in VASP 6.6.1, in a neutral periodic cell of the ideal crystal, of fixed size, with no spin–orbit coupling. The crystal is treated as wholly ferromagnetic, even above its Curie point, and RPBE leads since r²SCAN overstates such metals' magnetism. No other magnetic order was tried. The learned potentials PET-OMat-S 1.0 and PET-MAD-S 1.6 proposed structures and shaped the optimiser's steps, and give none of the values. RPBE relaxed them with quicker settings: a coarse 2×2×2 k-mesh, a smearing of 0.2 eV, a cutoff of 400 eV, and softer PAW datasets, some with fewer semicore shells. Those also gave the guest's force constants, by central differences with the host held still. Its final energies are single points at 500 eV, with the recommended or harder datasets, on a 6×6×6 mesh in the coarse mesh's density (Harris's energy), extrapolated from a smearing of 0.1 eV to none. For those each structure was given any symmetry that it had within 0.1 Å, and stretched to those datasets' lattice, which was relaxed at 800 eV. r²SCAN and PBEsol gave single points at those structures on the coarse mesh, stretched to each one's own lattice, and take RPBE's correction for the mesh and its force constants. Each relaxed its own gases and elements.", "search": "Each potential relaxed the guest from starts all over the crystal and within 2.8 Å of each vacancy, and shook the lowest forms. RPBE screened the unlike low ones by single points, and relaxed the likeliest. A lower form can be missed, and the guest meets no other defect or guest. Twenty random cases were searched again, harder and from another seed but with the same potentials. They gave no lower interstitial, and one trap that was 0.04 eV lower. ", "definitions": "A solution energy is that of putting one guest atom in the crystal, in the lowest form found, and is positive where that costs energy. It's static unless it has the zero-point energies, of the guest and the gas alone. At a vacancy the guest may take the empty site or lie beside it, and the removed atom joins the host. A binding energy is that gained when an interstitial guest meets a vacancy that is already there. A solubility is the guests per host atom in equilibrium with 1 bar of each named gas, for an ideal gas and guests that don't meet. Above about −2 it only says how far the guest's activity must fall for the solution to be dilute, and any compound that the guest forms with the host would cap it. Values at a temperature count the guest's own harmonic vibrations and its equivalent places, but not the host's vibrations, expansion, melting or changes of phase, which can be worth a decade or two. A relaxation volume is the defect's swelling of the crystal at a fixed shape: the rise in the cell's pressure times its volume, over the bulk modulus for an even scaling of the perfect crystal. A free crystal's can differ much where the crystal is anisotropic or its atoms shift under pressure, and a small one even in sign. The strain energy is roughly what the even swelling would release, and hasn't been taken off.", "known_errors": "We found no sound measurement for this sort of guest and host, so these values are unchecked. In tests, a still finer mesh moved solution and binding energies by up to 0.07 eV (6%) in eight cases, harder datasets at 600 eV by up to 0.04 eV (1%) in six, and a self-consistent density moved five solution energies by up to 0.03 eV (1%). Seventeen metals' vacancies were within 3% of a second program's. The fine mesh's own correction can be 0.6 eV (20 to 60%), so the other methods, which borrow it, aren't wholly independent. The cell's size wasn't tested. Relaxation volumes come from the coarse mesh, and were up to 12% off for five interstitials, and probably about 20% for copper's vacancy, though one doubtful test gave 50%.", "host": {"name": "Ni", "structure": "face-centred cubic", "space_group": "Fm-3m (225)", "RPBE lattice constants, Å": [3.554, 3.554, 3.554], "RPBE bulk modulus, under a uniform stretch with no relaxation, GPa": 175, "supercell": "108 sites, about 10 Å or more from their images", "moment, μB per atom": {"RPBE": 0.66, "r²SCAN": 0.73, "PBEsol": 0.61}}, "forms": {"as an interstitial": {"solution energy, eV": {"from S₂ gas": {"static": {"RPBE": 1.4, "r²SCAN": 1.88, "PBEsol": 0.97}, "with zero-point energies": {"RPBE": 1.46, "r²SCAN": 1.94, "PBEsol": 1.03}}, "from H₂S, leaving H₂": {"static": {"RPBE": 2.18, "r²SCAN": 2.7, "PBEsol": 1.94}, "with zero-point energies": {"RPBE": 2.12, "r²SCAN": 2.64, "PBEsol": 1.88}}}, "agreement": "RPBE, r²SCAN and PBEsol put the static solution energy from S₂ gas from 0.97 to 1.88 eV, a spread of 65% of RPBE's value.", "log₁₀ of the solubility in this form": {"under S₂": {"100 °C": {"RPBE": -24.8, "r²SCAN": -31.2, "PBEsol": -19.0}, "400 °C": {"RPBE": -16.1, "r²SCAN": -19.7, "PBEsol": -12.9}, "800 °C": {"RPBE": -12.0, "r²SCAN": -14.2, "PBEsol": -10.0}}, "under H₂S and H₂": {"100 °C": {"RPBE": -32.2, "r²SCAN": -39.1, "PBEsol": -28.9}, "400 °C": {"RPBE": -19.1, "r²SCAN": -23.0, "PBEsol": -17.4}, "800 °C": {"RPBE": -13.0, "r²SCAN": -15.4, "PBEsol": -11.9}}}, "RPBE's lowest form": {"form": "The guest lies 1.78 Å from the nearest site, which is one of Ni.", "guest's nearest atoms' distances, Å": {"Ni": [2.04, 2.04, 2.04, 2.04, 2.04, 2.04]}, "guest's Bader charge, e": -0.57, "guest's Bader volume, Å³": 11.7, "guest's moment, μB": 0.01, "change in the cell's moment, μB": -3.3, "quanta of the guest's vibrations, meV": [52, 52, 52], "relaxation volume, Å³": 18.8, "strain energy of the fixed cell, eV": 0.16, "atoms around the guest (x y z from it, Å)": "Ni 0.00 0.00 -2.04; Ni 0.00 0.00 2.04; Ni -2.04 0.00 0.00; Ni 2.04 0.00 0.00; Ni 0.00 -2.04 0.00; Ni 0.00 2.04 0.00; Ni -1.81 -1.81 -1.81; Ni -1.81 1.81 -1.81; Ni 1.81 -1.81 -1.81; Ni 1.81 1.81 -1.81; Ni -1.81 -1.81 1.81; Ni -1.81 1.81 1.81; Ni 1.81 -1.81 1.81; Ni 1.81 1.81 1.81"}}, "at a vacancy": {"lone vacancy's formation energy, eV": {"RPBE": 1.36, "r²SCAN": 1.52, "PBEsol": 1.6}, "solution energy, with the making of the vacancy, eV": {"from S₂ gas": {"static": {"RPBE": 0.16, "r²SCAN": 0.0, "PBEsol": -0.69}, "with zero-point energies": {"RPBE": 0.16, "r²SCAN": 0.0, "PBEsol": -0.69}}, "from H₂S, leaving H₂": {"static": {"RPBE": 0.93, "r²SCAN": 0.82, "PBEsol": 0.28}, "with zero-point energies": {"RPBE": 0.82, "r²SCAN": 0.7, "PBEsol": 0.16}}}, "binding energy, eV": {"static": {"RPBE": 2.6, "r²SCAN": 3.4, "PBEsol": 3.26}, "with zero-point energies": {"RPBE": 2.66, "r²SCAN": 3.46, "PBEsol": 3.32}}, "agreement": "RPBE, r²SCAN and PBEsol put the static binding energy from 2.60 to 3.40 eV, a spread of 31% of RPBE's value.", "log₁₀ of the vacancies per host atom that would trap half of the guests": {"100 °C": {"RPBE": -37.7, "r²SCAN": -48.6, "PBEsol": -46.7}, "400 °C": {"RPBE": -22.0, "r²SCAN": -28.0, "PBEsol": -27.0}, "800 °C": {"RPBE": -14.7, "r²SCAN": -18.5, "PBEsol": -17.8}}, "log₁₀ of the solubility in this form, with vacancies in equilibrium": {"under S₂": {"100 °C": {"RPBE": -5.4, "r²SCAN": -3.2, "PBEsol": 6.1}, "400 °C": {"RPBE": -4.3, "r²SCAN": -3.0, "PBEsol": 2.1}, "800 °C": {"RPBE": -3.7, "r²SCAN": -2.9, "PBEsol": 0.3}}, "under H₂S and H₂": {"100 °C": {"RPBE": -12.8, "r²SCAN": -11.1, "PBEsol": -3.8}, "400 °C": {"RPBE": -7.3, "r²SCAN": -6.4, "PBEsol": -2.4}, "800 °C": {"RPBE": -4.6, "r²SCAN": -4.1, "PBEsol": -1.5}}}, "in RPBE": {"form": "The guest is on a site of Ni, 0.32 Å from its centre.", "guest's nearest atoms' distances, Å": {"Ni": [2.33, 2.33, 2.33, 2.33, 2.54, 2.54, 2.54, 2.54, 2.77, 2.77, 2.77, 2.77]}, "guest's Bader charge, e": -0.59, "guest's Bader volume, Å³": 14.2, "guest's moment, μB": 0.05, "change in the cell's moment, μB": -2.1, "quanta of the guest's vibrations, meV": [13, 13, 16], "relaxation volume, Å³": 1.7, "strain energy of the fixed cell, eV": 0.0, "atoms around the guest (x y z from it, Å)": "Ni -1.79 1.48 0.00; Ni 1.79 1.48 0.00; Ni 0.00 1.48 -1.79; Ni 0.00 1.48 1.79; Ni -1.78 -0.33 -1.78; Ni 1.78 -0.33 -1.78; Ni -1.78 -0.33 1.78; Ni 1.78 -0.33 1.78; Ni -1.79 -2.12 0.00; Ni 1.79 -2.12 0.00; Ni 0.00 -2.12 -1.79; Ni 0.00 -2.12 1.79; Ni 0.00 3.27 0.00"}}}, "run_times": ["a perfect crystal, relaxed in r²SCAN in VASP, 2 runs (1 atoms): 64 to 125 s each on 32 vCPUs (AMD EPYC).", "a perfect crystal, relaxed in PBEsol in VASP, 2 runs (1 atoms): 43 to 77 s each on 32 vCPUs (AMD EPYC, Intel Xeon).", "a perfect crystal, relaxed in RPBE in VASP, 3 runs (1 atoms): 54 to 93 s each on 32 vCPUs (AMD EPYC).", "a reference gas, relaxed in r²SCAN in VASP, with its vibrations, 3 runs (2 to 3 atoms): 197 to 384 s each on 16 vCPUs (AMD EPYC).", "a reference gas, relaxed in PBEsol in VASP, with its vibrations, 3 runs (2 to 3 atoms): 159 to 232 s each on 16 vCPUs (AMD EPYC).", "a reference gas, relaxed in RPBE in VASP, with its vibrations, 3 runs (2 to 3 atoms): 90 to 222 s each on 16 vCPUs (AMD EPYC, Intel Xeon).", "single points in RPBE in VASP, with Bader charges by critic2, and RPBE's levels on the fine mesh, 7 runs (107 to 109 atoms): 2,336 to 5,989 s each on 32 vCPUs (AMD EPYC, Intel Xeon).", "a r²SCAN single point in VASP, on the coarse mesh, 7 runs (107 to 109 atoms): 4,050 to 9,047 s each on 16 vCPUs (AMD EPYC, Intel Xeon).", "a PBEsol single point in VASP, on the coarse mesh, 7 runs (107 to 109 atoms): 1,786 to 2,519 s each on 16 vCPUs (AMD EPYC, Intel Xeon).", "a search for forms and paths with the learned potential PET-OMat-S 1.0, which only proposes structures (109 atoms): 140 s on 8 vCPUs (Intel Xeon).", "a search for forms and paths with the learned potential PET-MAD-S 1.6, which only proposes structures (109 atoms): 521 s on 8 vCPUs (AMD EPYC).", "the choice of the next runs, with any further paths from the learned potential PET-OMat-S 1.0, 6 runs: 2 to 3 s each on 4 vCPUs (AMD EPYC, Intel Xeon).", "a RPBE single point in VASP, to screen a proposed structure, 8 runs (108 to 109 atoms): 1,078 to 1,812 s each on 16 vCPUs (AMD EPYC).", "a RPBE relaxation in VASP, with the guest's force constants, 3 runs (108 to 109 atoms): 3,466 to 4,529 s each on 32 vCPUs (AMD EPYC).", "a RPBE search for a saddle in VASP, with the guest's force constants and a descent to its ends, 3 runs (109 atoms): 8,905 to 11,733 s each on 32 vCPUs (AMD EPYC, Intel Xeon).", "a search for single sites' forms with the learned potential PET-MAD-S 1.6, which only proposes structures (107 atoms): 148 s on 4 vCPUs (AMD EPYC).", "a search for single sites' forms with the learned potential PET-OMat-S 1.0, which only proposes structures (107 atoms): 85 s on 4 vCPUs (AMD EPYC).", "a RPBE relaxation in VASP (107 atoms): 1,691 s on 32 vCPUs (AMD EPYC).", "a search for the guest's forms at a vacancy with the learned potential PET-OMat-S 1.0, which only proposes structures (108 atoms): 109 s on 8 vCPUs (AMD EPYC).", "a search for the guest's forms at a vacancy with the learned potential PET-MAD-S 1.6, which only proposes structures (108 atoms): 264 s on 8 vCPUs (Intel Xeon)."]}